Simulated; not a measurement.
{"reaction": "TiBr4 + Si2H6 → TiHBr3 + SiH3SiH2Br", "what": "Exchange of ligands in the gas: Br on Ti changes places with H on the Si of Si2H6.", "about": "One reaction of two uncharged molecules in the gas. The first is a precursor for atomic layer or chemical vapour deposition, a fragment of one or the product of its earlier exchanges, and the other a co-reactant, etchant, by-product or radical that it may meet. Such reactions run where doses overlap, and are only analogues of those on a surface. The reaction was listed by rule, so the same pair may react faster in another way, and its molecules may never have been made. Each is taken as a monomer, though some, such as BH3 and many of Al's, dimerise. Formulas show which atoms are joined, and no multiple bonds.", "method": {"program": "PySCF 2.15.1, in Gaussian basis sets with density fitting. Elements beyond Kr have scalar-relativistic core potentials, and lighter ones no relativity.", "search": "The learned potential OrbMol-v2 searched each molecule's shapes, conformers and spins. It sought the path from random guesses with the bonds half made, and by drawing the free molecules together, and followed each saddle down on both sides. Isomers of one complex are taken to interconvert freely.", "structures": "The lowest few forms of each molecule and the lowest path's saddles were relaxed in ωB97X-D3(BJ), in def2-TZVP with def2-SVP on C and H. So were that path's intermediates, and the reactants' complex and the deepest one where the potential binds them by over 34 kJ/mol, in one whole spin. That functional also gave the harmonic vibrations (by finite differences), the dipoles, the Mayer bond orders and the Hirshfeld charges, whose free atoms are spherical, spin-restricted Hartree–Fock ones.", "energies": "Single points on those structures in def2-TZVPD, with no counterpoise correction. ωB97M-V is the main method, and each molecule has the spin that is lowest in it. Open shells are unrestricted, and so is a singlet saddle, pair's complex or molecule with a partly filled d shell, where ωB97X-D3(BJ) finds that lower. Those states were tested for stability only in that functional, from which the others start. The d⁰ molecules of Cr, Ru and Os were tested too, unless a doubt says otherwise, but are taken as open shells only where all four functionals prefer that by 8 kJ/mol or more, since exact exchange favours it. Other singlet molecules are restricted and untested. r²SCAN has no exact exchange, and usually puts barriers too low. Spin–orbit coupling is left out, but for the levels of free O, OH and halogen atoms, which are from separate first-order PBE0 runs in our DFT code.", "CCSD(T)": "On restricted Hartree–Fock orbitals with a frozen core, in def2-TZVPP, plus MP2's change on going to def2-QZVPP. It isn't extrapolated to a complete basis. Transition metals' outer s and p shells, and the d shells of Ga to Br and In to I, are correlated in these valence bases with no counterpoise correction, which overbinds their saddles and complexes (by up to 26 kJ/mol, or 39%, in a few tests in MP2).", "thermal_terms": "Ideal gases at 1 bar, of rigid rotors with unscaled harmonic vibrations, each in one conformer. The entropy of modes under about 100 cm⁻¹ is damped by Grimme's formula. All the methods share these terms.", "rates": "Transition-state theory from the free reactants over each saddle, with Eckart's tunnelling. That is in series with their meeting, as hard spheres 5 Å across, and with the products' parting, by detailed balance with such a meeting (or for a single product, with its falling apart at kT/h). They're forward rates, in the limit of high pressure, with any complex in a steady state. An error of 10 kJ/mol changes one eightfold at 300 °C. The shared entropies' error can be tenfold too, and isn't in the spread."}, "known_errors": ["Against measurements on small molecules, ωB97M-V missed three of our five marks. Its reaction enthalpies are off by 7 kJ/mol on average (8%) in 27 cases with no transition metal, which passed, and by 20 (24%) in 14 with one, which missed. Its 16 rates of abstraction are off threefold on average, which passed. Its 12 other rates are off twentyfold, and their changes between like cases by 106%, which missed. The worst are its only two of transition metals: Ti(NMe2)4 with NH3 is ten million times too slow, for no known reason, and Fe(CO)4 with H2, which changes spin, 20,000 times too fast. Its 20 activation energies are off by 7 kJ/mol (42%), which missed. In that order CCSD(T), which lacks that Ti case, is off by 6%, 16%, elevenfold, eightfold and 21%. Four more cases have no calculated rate. Nearly all the rates are of silanes and germanes, and none is of Mo, W, Ru, Rh or Ir, nor of an exchange between centres, a silylation, an addition to an oxo or a transfer of O.", "In 47 random cases with a rate, most of them small, a separate search from other random starts gave one over ten times higher in 1 (2%), by 300,000 times, and over ten times lower in 2.", "DFT refines only the potential's lowest saddle for a stage, unless that fails. "], "molecules": {"TiBr4": {"spin": "singlet", "reacting_bonds": ["Ti–Br 2.30 Å, order 1.24"], "dipole_D": 0.0, "symmetry_number": 12}, "Si2H6": {"spin": "singlet", "reacting_bonds": ["Si–H 1.49 Å, order 0.95"], "charges_e": ["Si +0.20"], "dipole_D": 0.0, "symmetry_number": 6}, "TiHBr3": {"spin": "singlet", "reacting_bonds": ["Ti–H 1.65 Å, order 0.97"], "dipole_D": 0.13, "symmetry_number": 3}, "SiH3SiH2Br": {"spin": "singlet", "reacting_bonds": ["Si–Br 2.23 Å, order 1.11"], "charges_e": ["Si +0.22"], "dipole_D": 1.51, "symmetry_number": 1}}, "reaction_enthalpy_at_298_K_kJ_mol": {"ωB97M-V": 76.5, "PW6B95-D3(BJ)": 93.2, "PBE0-D3(BJ)": 92.2, "r²SCAN-D4": 103.9, "CCSD(T)": 95.9, "range": "27.4 kJ/mol, 30% of their mean size", "signs": "agree"}, "of_which_zero_point_kJ_mol": -1.7, "reaction_entropy_at_298_K_J_mol_K": 35.7, "ωB97M-V_reaction_free_energy_at_1_bar_kJ_mol": {"100 °C": 62.9, "200 °C": 59.0, "300 °C": 55.0, "400 °C": 51.0}, "paths": [{"whole_spin": "singlet", "tries": 192, "path": "The lowest found. A lower one may exist.", "stages": [{"saddle_between": "the reactants' complex and the products' complex, by descents in DFT", "imaginary_mode_cm-1": "213i", "enthalpy_over_the_free_reactants_at_298_K_kJ_mol": {"ωB97M-V": 115.1, "PW6B95-D3(BJ)": 104.8, "PBE0-D3(BJ)": 100.8, "r²SCAN-D4": 114.0, "CCSD(T)": 114.9, "range": "14.3 kJ/mol, 13% of their mean size", "signs": "agree"}, "of_which_zero_point_kJ_mol": 3.3, "entropy_at_298_K_J_mol_K": -143.0, "parting": ["Ti–Br 2.50 Å, order 0.74", "Si–H 1.68 Å, order 0.38"], "forming": ["Ti–H 1.75 Å, order 0.51", "Si–Br 2.50 Å, order 0.61"], "other_bonds_between_the_two": ["Ti–Si 3.17 Å, order 0.20"], "charge_on_the_first_reactants_atoms_e": 0.02, "structure_Å": "Ti 0.00 0.00 0.00; Br 2.10 -0.93 0.21; Br -0.22 1.41 1.86; Br -2.07 -1.20 0.73; Br -0.20 1.34 -1.87; Si -1.27 -2.68 -1.11; H -0.26 -1.34 -1.10; H -2.25 -3.67 -0.57; H 0.00 -3.45 -1.13; Si -2.05 -1.89 -3.16; H -2.96 -0.74 -2.91; H -2.79 -2.96 -3.88; H -0.89 -1.44 -3.98"}]}], "rates": {"°C": [100, 200, 300, 400], "log10_rate_constant_cm3_per_molecule_and_s": {"ωB97M-V": [-30.1, -26.6, -24.3, -22.7], "PW6B95-D3(BJ)": [-28.7, -25.5, -23.4, -21.9], "PBE0-D3(BJ)": [-28.1, -25.0, -23.0, -21.6], "r²SCAN-D4": [-29.9, -26.5, -24.2, -22.6], "CCSD(T)": [-30.1, -26.6, -24.3, -22.7], "range": [2.0, 1.6, 1.3, 1.1]}, "ωB97M-V_log10_chance_per_collision": [-20.6, -17.1, -14.9, -13.3], "ωB97M-V_limited_at_300_°C_by": "a saddle", "ωB97M-V_tunnelling_factor_at_the_highest_saddle": [1.0, 1.0, 1.0, 1.0]}, "run_times": ["search over shapes, conformers and spins, with the learned potential OrbMol-v2, 4 runs (5 to 8 atoms): 16 to 21 s each on 4 vCPUs (AMD EPYC, Intel Xeon).", "ωB97X-D3(BJ) relaxations and vibrations, and single points in four functionals, in PySCF, 2 runs (5 atoms): 195 to 581 s each on 8 vCPUs (AMD EPYC).", "ωB97X-D3(BJ) relaxations and vibrations, and single points in four functionals, in PySCF, 2 runs (8 atoms): 60 to 182 s each on 4 vCPUs (AMD EPYC).", "search for a reaction's path, with the learned potential OrbMol-v2, 2 runs (13 atoms): 250 to 498 s each on 16 vCPUs (AMD EPYC).", "ωB97X-D3(BJ) saddle search and vibrations, and single points in four functionals, in PySCF (13 atoms): 4,127 s on 16 vCPUs (AMD EPYC).", "CCSD(T) in a triple-zeta basis, and MP2 in that and a quadruple-zeta one, in PySCF (13 atoms): 6,630 s on 32 vCPUs (AMD EPYC).", "CCSD(T) in a triple-zeta basis, and MP2 in that and a quadruple-zeta one, in PySCF, 2 runs (5 atoms): 428 to 996 s each on 16 vCPUs (AMD EPYC).", "CCSD(T) in a triple-zeta basis, and MP2 in that and a quadruple-zeta one, in PySCF (8 atoms): 59 s on 4 vCPUs (AMD EPYC).", "CCSD(T) in a triple-zeta basis, and MP2 in that and a quadruple-zeta one, in PySCF (8 atoms): 141 s on 8 vCPUs (Intel Xeon)."]}